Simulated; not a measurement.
{"formula": "La2Rh2Ir5", "space_group": "R-3m", "property": "plasma frequency and Fermi velocity", "method": {"name": "r²SCAN", "program": "The DFT code and BoltzTraP2 26.3.1", "known_error": "In our tests on 28 metals, its plasma frequencies missed the measured ones by 13% in the median and were mostly too high, most of all in the magnets Fe and FeSn, at 1.7 and 2.6 times the measured."}, "notes": ["BoltzTraP2 interpolated the bands from 1344 irreducible k-points. The sums over the Fermi surface are at 300 K, without spin–orbit coupling. The plasma frequency is Drude's, unscreened. All electrons are taken to have one mean free path λ, which isn't calculated. Correlations that make electrons heavier are left out."], "structure": {"cell": {"a": 5.339, "c": 39.585}, "sites": [["La", "6c", 0, 0, 0.3526], ["La", "6c", 0, 0, 0.4497], ["Rh", "6c", 0, 0, 0.1117], ["Rh", "6c", 0, 0, 0.2219], ["Ir", "3a", 0, 0, 0], ["Ir", "9d", 0.5, 0, 0.5], ["Ir", "18h", 0.1662, 0.8338, 0.9421]], "relaxed_in": "r²SCAN", "starting_structure": "a guess, made by putting other elements into another crystal's structure, and relaxing or resizing it with learned potentials"}, "values": {"plasma_frequency_eV": 3.26, "rms_fermi_velocity_1e5_m_per_s": 3.01, "resistivity_times_mean_free_path_1e-16_ohm_m2": 15.2, "lowest_plasma_frequency_eV": 2.45, "highest_plasma_frequency_eV": 3.59, "resistivity_times_mean_free_path_along_best_axis_1e-16_ohm_m2": 12.9, "resistivity_times_mean_free_path_along_worst_axis_1e-16_ohm_m2": 23.5}, "ground_state": {"method": "r²SCAN", "program": "dft", "energy_above_hull_meV_per_atom": 0, "magnetic_order": "none"}, "notes_on_the_results": {"notes": ["The plasma frequency is 3.59 eV in the ab plane and 2.45 along c, with a root mean square of 3.26. On their own k-mesh, these sums have 0.81 states per eV and atom at the Fermi level.", "The resistivity times λ is 12.9 × 10⁻¹⁶ Ω m² in the ab plane and 23.5 along c, with a harmonic mean of 15.2."]}, "run_times": {"this_property": ["r²SCAN single point with band energies, 11 runs (18 atoms, 169 k-points): from 20 s (bands at 42 k-points) to 1.9 min (bands at 320 k-points) on 16 vCPUs (Intel Xeon), summing to 13 min.", "BoltzTraP2, band interpolation and Boltzmann transport, 5 runs (18 atoms, 13 bands): from 4 s (42 irreducible k-points) to 15 s (1,344 irreducible k-points) on 4 vCPUs (AMD EPYC), summing to 34 s.", "Together these used 3.6 vCPU-hours."]}}